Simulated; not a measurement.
{"property": "nucleation of a metal on a surface: a small cluster, flat against heaped", "metal": "Ru", "atoms": 3, "substrate": "bare RuO₂(110)", "series": ["Ru clusters on bare RuO₂(110), by the number of atoms", "Clusters of 3 atoms on bare RuO₂(110), by the metal", "Clusters of 3 Ru atoms, by the substrate"], "slab": "The slab was cut from the bulk crystal, with 3 trilayers. The lowest is held at the bulk's places. Its cell has 108 atoms. This slab's lowest state is magnetic in r²SCAN+rVV10, and more weakly so in RPBE, which wasn't checked against a measurement.", "method": "Plane-wave PAW DFT, with a dipole correction, a 3×3 k-mesh and 0.15 eV of Gaussian smearing, from which the energies are extrapolated to none. PBEsol (cutoff 510 eV) chose the structures. r²SCAN+rVV10 (570 eV) and RPBE (510 eV) relaxed those again wherever they give a value, with no wider search. All are on r²SCAN+rVV10's lattice. In the DFT code each final energy had a search for lower electronic states with collinear spins, which doesn't try every magnetic order. There is no spin–orbit, zero-point or thermal term, and no vibrations were calculated. The free atom is in each method's lowest state, which needn't be the real atom's.", "search": "The learned potentials PET-MAD-S v1.6.0 and PET-OMat-S v1.0.0 (with D3) and a third one relaxed 370 random, grown and altered starts, and any that split or came within 4.3 Å of its periodic image was dropped. PBEsol at 450 eV on a 2×2 k-mesh shifted off Γ began to relax 19 of their low structures, and went on with 9, of which 3 had the full settings. A potential also chose some of the relaxations' steps, but every structure here ends on DFT's own forces (at most 0.06 eV/Å, or 0.08 in the other relaxed methods).", "definitions": "A cluster is heaped if an atom sits on top of others, or stands over 1.2 Å above one and clearly further from the slab, so an upright one counts. Any other is called flat, and can be tilted, puckered or even three-dimensional. Either may be a saddle. One under which a bond of the slab has parted counts apart, as reacted. Reactions, alloying and defects weren't searched for. But for their difference, the energies are of the lower of flat and heaped, and a positive binding is a gain.", "known_errors": "This method missed our own marks against measurements. In r²SCAN+rVV10, dimers' binding on metals had a median error of 47% (0.09 eV; always guessing the measured median gives 34%), too strong in 6 of 14, with the right sign in 10 of 11 changes over 0.1 eV. Lone atoms' binding, nearly all on metals, had a median error of 26% (0.53 eV; always guessing the measured median gives 15%), too strong in 21 of 26, with the right sign in 48 of 62 changes over 0.1 eV. Whether the flat cluster of six is the lower gave the observed wetting in 50 of 59 pairs, and wrongly said 'wets' in 9 and 'does not wet' in 0, while guessing that metals alone are wetted gets 50. No nitride, silica or passivated face was among these. A search of twice the effort from another seed, on 25 random pairs of this sort, ended over 0.1 eV lower for 8 of 129 structures and as much higher for 1 (by at most 1.2 eV, or 11% of that one's binding against free atoms). It found 6 forms that the first hadn't, and missed 3. With a denser mesh (and a metal one layer thicker) or a wider sheet, the binding per atom of 12 clusters of four against free atoms moved by at most 0.09 eV (2%). Heaped less flat moved by at most 0.11 eV (10% of its mean size), but for one case whose new search missed the lowest heap, by 2.0 eV.", "doubts": ["Some of these results are doubtful; see the notes after them."], "energies_eV": {"heaped less flat, for the whole cluster (positive if flat is lower)": {"PBEsol": 1.05, "r²SCAN+rVV10": 1.25, "RPBE": 0.68}, "binding per atom, against lone adatoms": {"PBEsol": 0.99, "r²SCAN+rVV10": 1.07, "RPBE": 0.99}, "binding of the last atom, against a lone adatom": {"PBEsol": 1.56, "r²SCAN+rVV10": 1.68, "RPBE": 1.67}, "energy per atom over the bulk metal": {"PBEsol": 2.08, "r²SCAN+rVV10": 2.02, "RPBE": 1.96}, "binding per atom, against free atoms": {"PBEsol": 5.69, "r²SCAN+rVV10": 4.65, "RPBE": 4.01}}, "agreement_on_the_sign": {"heaped less flat, for the whole cluster (positive if flat is lower)": "all 3 methods agree", "binding per atom, against lone adatoms": "all 3 methods agree"}, "changes_of_form": ["Of the heaped structures that PBEsol followed, 3 became flat. So the one that is given may be barely stable, or a saddle."], "reacted_over_the_lowest_intact_in_PBEsol_eV": -0.29, "structures_in_PBEsol": {"surface_cell_ang": [[11.25, 0.0], [-4.16, 10.45]], "flat": {"shape": "planar", "raised_atoms": 0, "distances_between_neighbours_ang": [2.31, 2.35, 2.97], "each_atom's_nearest_in_the_slab_ang": ["O 1.91, O 1.96", "O 1.98, O 1.98", "O 1.98"], "heights_over_the_clean_slab's_highest_atom_but_H_ang": [0.38, 0.73, 1.04], "largest_move_of_a_slab_atom_but_H_ang": 0.47, "bader_charge_e": 1.65, "atoms'_Hirshfeld_moments_muB": [0.0, 0.0, 0.0], "moment_of_the_cell_muB": 3.5, "work_function_eV": 4.65, "binding_within_the_cluster_lifted_off_and_frozen_eV": 8.02, "binding_of_that_frozen_cluster_to_the_slab_eV": 9.06, "distance_to_its_periodic_image_ang": 8.7, "atoms_from_its_middle_ang": ["Ru 0.49 -1.49 -0.34", "Ru 0.66 1.45 0.02", "Ru -1.15 0.04 0.32"], "nearest_slab_atoms_ang": ["O 0.16 -3.37 -0.45", "O -0.06 -0.80 -2.09", "O 0.96 3.35 -0.42", "O -2.31 -1.28 -0.58", "O 1.32 1.19 -1.83", "Ru 2.01 -0.71 -1.99", "Ru -0.75 1.07 -1.95", "Ru -1.19 -2.46 -1.86", "O 2.60 -2.60 -1.91", "Ru 2.40 2.86 -1.84", "O -2.71 0.97 -1.96", "O -1.35 2.94 -1.86", "O 3.67 1.96 -0.75", "Ru 1.47 -4.19 -1.79", "O 0.14 -3.33 -3.06"]}, "heaped": {"shape": "planar", "raised_atoms": 1, "distances_between_neighbours_ang": [2.21, 2.21, 3.19], "each_atom's_nearest_in_the_slab_ang": ["Ru 3.37", "O 1.91, O 2.02", "O 1.91, O 2.02"], "heights_over_the_clean_slab's_highest_atom_but_H_ang": [2.18, 0.66, 0.66], "largest_move_of_a_slab_atom_but_H_ang": 0.29, "bader_charge_e": 1.32, "atoms'_Hirshfeld_moments_muB": [-0.3, -0.1, -0.1], "moment_of_the_cell_muB": 3.0, "work_function_eV": 4.67, "binding_within_the_cluster_lifted_off_and_frozen_eV": 7.93, "binding_of_that_frozen_cluster_to_the_slab_eV": 8.1, "distance_to_its_periodic_image_ang": 8.7, "atoms_from_its_middle_ang": ["Ru 0.00 0.00 1.02", "Ru 0.25 1.58 -0.51", "Ru -0.26 -1.58 -0.51"], "nearest_slab_atoms_ang": ["O 1.83 2.59 -0.88", "O -1.83 -2.59 -0.88", "O 0.69 -1.91 -2.26", "O -0.69 1.91 -2.26", "Ru 0.00 0.00 -2.35", "Ru -0.52 -3.52 -2.26", "Ru 0.52 3.52 -2.26", "O 2.01 0.09 -2.34", "O -2.01 -0.09 -2.34", "O 0.80 -4.38 -1.17", "O -0.80 4.38 -1.17", "Ru 3.05 1.73 -2.25", "Ru -3.05 -1.73 -2.25"]}, "reacted": {"shape": "planar", "distances_between_neighbours_ang": [2.45, 2.5, 3.27], "each_atom's_nearest_in_the_slab_ang": ["O 1.90, O 2.13", "O 1.89, O 1.98, O 1.99", "O 1.87, O 2.02"], "heights_over_the_clean_slab's_highest_atom_but_H_ang": [0.48, 0.68, 0.54], "slab_bonds_parted": {"O–Ru": 2}, "largest_move_of_a_slab_atom_but_H_ang": 2.59, "bader_charge_e": 2.15, "atoms'_Hirshfeld_moments_muB": [0.0, 0.0, 0.0], "moment_of_the_cell_muB": 3.6, "work_function_eV": 4.99, "distance_to_its_periodic_image_ang": 8.3, "atoms_from_its_middle_ang": ["Ru 0.56 1.66 -0.08", "Ru -1.23 -0.06 0.11", "Ru 0.67 -1.60 -0.03"], "nearest_slab_atoms_ang": ["O -0.29 -1.00 1.46", "O 0.51 1.96 -1.96", "O -3.07 -0.56 -0.43", "O -0.91 -0.03 -1.86", "O 1.74 -1.86 -1.72", "O 2.54 2.42 -0.37", "Ru 0.54 -3.44 -1.67", "Ru 1.13 0.04 -1.88", "Ru -1.95 -1.74 -1.73", "Ru -1.51 1.85 -1.79", "O 0.24 4.35 -0.56", "Ru 1.62 3.61 -1.70", "O 1.88 -4.28 -0.56", "O 3.07 0.14 -1.73", "O -0.70 -2.58 -2.95", "O -3.46 1.74 -1.68"]}}, "lone_adatom": {"binding_against_the_free_atom_eV": {"PBEsol": 4.7, "r²SCAN+rVV10": 3.59, "RPBE": 3.02}, "in_PBEsol": {"each_atom's_nearest_in_the_slab_ang": ["O 1.91, O 1.92"], "heights_over_the_clean_slab's_highest_atom_but_H_ang": [0.4], "largest_move_of_a_slab_atom_but_H_ang": 0.27, "bader_charge_e": 0.73, "atoms'_Hirshfeld_moments_muB": [0.0], "moment_of_the_cell_muB": 5.1, "work_function_eV": 4.97}}, "free_atom's_unpaired_electrons": {"PBEsol": 4.0, "r²SCAN+rVV10": 4.0, "RPBE": 4.0}, "bulk_metal_cohesive_energy_eV": {"PBEsol": 7.77, "r²SCAN+rVV10": 6.67, "RPBE": 5.98}, "clean_slab_in_PBEsol": {"work_function_eV": 5.39}, "other_runs": "Those of the lone adatom, the clean slab and the other references are in this pair's record of two atoms, and each smaller cluster's in its own.", "notes_on_the_results": {"doubts": ["The lone adatom is only metastable. A separate search found one that stretches or opens a bond of the surface, and is more strongly bound by 0.75 eV in r²SCAN+rVV10 (17% of its binding) and 1.26 eV in RPBE (29% of its binding).", "With 2 and 3 Ru a reacted structure lies lower in PBEsol, so the intact ones that the energies use are only metastable.", "The clean slab is magnetic in PBEsol, r²SCAN+rVV10 and RPBE, which may be an artefact, and the energies there include whatever of that magnetism the metal quenches."]}, "run_times": ["relaxations with a learned potential, and not DFT, 4 runs (111 atoms): 1 to 21 s each on one shared H100.", "search for a cluster's structures on the learned potential PET-MAD-S v1.6.0 (111 atoms): 1,201 s on 8 vCPUs (AMD EPYC).", "search for a cluster's structures on the learned potential PET-OMat-S v1.0.0 (111 atoms): 784 s on 8 vCPUs (AMD EPYC).", "PBEsol points of a first look at a cluster, in the DFT code, 11 runs (111 atoms): 125 to 552 s each on 16 vCPUs (AMD EPYC, Intel Xeon).", "PBEsol points of a first look at a cluster (first steps chosen on PET-MAD-S v1.6.0, corrected to them), in the DFT code, 6 runs (111 atoms): 137 to 652 s each on 16 vCPUs (AMD EPYC, Intel Xeon).", "PBEsol points of a first look at a cluster (first steps chosen on PET-OMat-S v1.0.0, corrected to them), in the DFT code, 2 runs (111 atoms): 210 to 260 s each on 16 vCPUs (AMD EPYC).", "PBEsol points that relax a cluster, in the DFT code, 5 runs (111 atoms): 148 to 352 s each on 16 vCPUs (AMD EPYC, Intel Xeon).", "PBEsol points that relax a cluster (first steps chosen on PET-MAD-S v1.6.0, corrected to them), in the DFT code, 4 runs (111 atoms): 245 to 621 s each on 16 vCPUs (AMD EPYC, Intel Xeon).", "PBEsol points that relax a cluster, with the search for lower states, in the DFT code, 2 runs (111 atoms): 598 to 709 s each on 32 vCPUs (AMD EPYC).", "PBEsol points that relax a cluster, with the search for lower states (first steps chosen on PET-MAD-S v1.6.0, corrected to them), in the DFT code (111 atoms): 368 s on 32 vCPUs (AMD EPYC).", "r²SCAN+rVV10 points that relax a cluster, with the search for lower states, in the DFT code, 2 runs (111 atoms): 965 to 1,230 s each on 32 vCPUs (AMD EPYC).", "RPBE points that relax a cluster, with the search for lower states, in the DFT code, 2 runs (111 atoms): 593 to 900 s each on 32 vCPUs (AMD EPYC).", "PBEsol single points of a cluster lifted off its slab, with the search for lower states, in the DFT code, 2 runs (3 atoms): 54 to 114 s each on 8 vCPUs (AMD EPYC, Intel Xeon)."]}